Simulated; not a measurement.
{"series": "Adsorption of the methylsilanes on β-Si₃N₄(0001) with 6.0 F and 6.0 NH per nm²", "what_changes": "the number of methyl groups", "about": "These values are gathered from the members' own records, and the series may have further members that aren't given here. A pair of members is compared in the methods that have both. The methods disagree on it if two put it in opposite orders, each by more than any stated margin, and it's otherwise too close to tell if one is within that margin. Signs are counted likewise. A percentage is null where the mean size is within the margin. Agreement between methods doesn't show that they're right.", "quantities": [{"quantity": "adsorption energy, in eV", "methods_and_checks": ["Plane-wave PAW DFT, with one adsorbate in a periodic slab's cell. A learned potential proposed the poses, r²SCAN+rVV10 relaxed the best, and the other functionals took its lowest structure, which they relaxed again on metals and left as it was elsewhere, so another form may be lower in them. Each value is for the lowest structure found in which the adsorbate stays whole, counted from the clean slab and the free adsorbate, and is negative for binding. A member that reacted in every start, or in effect in its lowest structure, is missing. Reactions weren't searched for and no barrier was calculated, so a member with no remark on a lower product may be only metastable too. Members can also differ in their cell, as each one's coverage shows, and unlike surfaces in their slab's thickness and in how fully they're ended."], "members": [{"member": "SiH4", "note": "0.7 per nm²; no bond to the surface; its class is unchecked against measurements", "r²SCAN+rVV10": -0.26, "rev-vdW-DF2": -0.23, "RPBE-D3": -0.25, "HSE06-D3": -0.31, "ωB97M-V": -0.29}, {"member": "SiHMe3", "note": "0.7 per nm²; no bond to the surface; its class is unchecked against measurements", "r²SCAN+rVV10": -0.56, "rev-vdW-DF2": -0.49, "RPBE-D3": -0.54, "HSE06-D3": -0.63, "ωB97M-V": -0.61}, {"member": "SiMe4", "note": "0.7 per nm²; no bond to the surface; its class is unchecked against measurements", "r²SCAN+rVV10": -0.37, "rev-vdW-DF2": -0.31, "RPBE-D3": -0.37, "HSE06-D3": -0.42, "ωB97M-V": -0.4}], "agreement": {"margin": 0.05, "all methods": {"on_each_member's_sign": {"agree": 3, "disagree": 0}, "on_each_pair's_order": {"agree": 3, "disagree": 0}}, "rev-vdW-DF2 against r²SCAN+rVV10": {"on_each_member's_sign": {"agree": 3, "disagree": 0}, "on_each_pair's_order": {"agree": 3, "disagree": 0}, "mean_difference": 0.0533, "mean_absolute_difference_as_percent_of_the_mean_size": 13.4, "mean_absolute_difference_in_changes_between_members_as_percent_of_their_mean_size": 13.3}, "RPBE-D3 against r²SCAN+rVV10": {"on_each_member's_sign": {"agree": 3, "disagree": 0}, "on_each_pair's_order": {"agree": 3, "disagree": 0}, "mean_difference": 0.01, "mean_absolute_difference_as_percent_of_the_mean_size": 2.5, "mean_absolute_difference_in_changes_between_members_as_percent_of_their_mean_size": 6.7}, "HSE06-D3 against r²SCAN+rVV10": {"on_each_member's_sign": {"agree": 3, "disagree": 0}, "on_each_pair's_order": {"agree": 3, "disagree": 0}, "mean_difference": -0.0567, "mean_absolute_difference_as_percent_of_the_mean_size": 14.3, "mean_absolute_difference_in_changes_between_members_as_percent_of_their_mean_size": 6.7}, "ωB97M-V against r²SCAN+rVV10": {"on_each_member's_sign": {"agree": 3, "disagree": 0}, "on_each_pair's_order": {"agree": 3, "disagree": 0}, "mean_difference": -0.0367, "mean_absolute_difference_as_percent_of_the_mean_size": 9.2, "mean_absolute_difference_in_changes_between_members_as_percent_of_their_mean_size": 6.7}}}]}